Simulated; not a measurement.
{"formula": "MgCu2Ga", "space_group": "P6_3/mmc", "property": "orbital make-up of the electronic states", "method": {"name": "r²SCAN, with Löwdin's projections of the states", "program": "our DFT code", "known_error": "In our tests on 61 crystals, our DFT code and VASP agreed within 0.05 eV on a centre and 1 point on a share nine times in ten, but another choice of orbitals often changes a share by 10 to 60% of itself, and typically moves a centre by 0.1 eV, or by 0.3 for an early metal's d and 0.7 for a metal's p."}, "notes": ["Our DFT code projects the states on free atoms' orbitals, made orthogonal by Löwdin's method, and our own script averages over energy, so counts and shares are approximate.", "A shell's centre is the mean energy of the middle 80% of its filled states, over all its element's atoms, and its marks are the means around their 10% and 90% points. Its count includes its share of the bonds, so a formally empty shell has one too.", "Energies are from the Fermi level, and states are counted down to −12 eV, or −17 for Ga 4s and Ga 4p. A shell may have gaps between its marks, so its centre is a mean and needn't be a level. Weight in a distant band can pull a mark far out, and the centre too.", "Densities of states are of both spins, and are converged to about 5%, except beside narrow peaks and in dips. Those at the Fermi level are averaged over about 0.1 eV, so beside a steep edge they take in its tail.", "The rest of the states lies in shells that aren't named, such as most elements' outer s, or in no orbital, as between the atoms. Most metals' empty p shells aren't projected on, so their neighbours' counts and shares take in part of that weight."], "caution": "The crystal's structure or ground state is in some doubt; see the notes after the results.", "values": {"filled_shells": {"Cu 3d": {"electrons_per_atom": 9.8, "centre_eV": -3.41, "lower_mark_eV": -4.3, "upper_mark_eV": -2.5}, "Ga 4s": {"electrons_per_atom": 1.5, "centre_eV": -6.62, "lower_mark_eV": -9.1, "upper_mark_eV": -1.6}, "Ga 4p": {"electrons_per_atom": 3.0, "centre_eV": -3.24, "lower_mark_eV": -6.4, "upper_mark_eV": -0.5}}, "states_at_the_fermi_level_per_eV_per_atom": 0.24, "mean_states_per_eV_per_atom_in_ranges_from_the_fermi_level": {"−1.5 to 0 eV": 0.36, "−0.3 to 0 eV": 0.28, "0 to 0.3 eV": 0.23, "0 to 1.5 eV": 0.2}, "shares_at_the_fermi_level_percent": {"Ga 4p": 48, "Cu 3d": 15, "Ga 4s": 5, "the rest": 31}, "states_at_the_fermi_level_per_eV_per_atom_of_its_element": {"Cu 3d": 0.075, "Ga 4s": 0.051, "Ga 4p": 0.47}}, "structure": {"cell": {"a": 4.133, "c": 7.926}, "sites": [["Mg", "2c", "1/3", "2/3", 0.25], ["Cu", "4f", "1/3", "2/3", 0.5832], ["Ga", "2a", 0, 0, 0]], "relaxed_in": "r²SCAN", "starting_structure": "a guess, made by putting other elements into another crystal's structure, and relaxing or resizing it with learned potentials"}, "ground_state": {"method": "r²SCAN", "program": "our DFT code", "energy_above_hull_meV_per_atom": 29, "magnetic_order": "none"}, "notes_on_the_results": {"notes": ["Within 1.5 eV of the Fermi level the density of states, per eV and atom and averaged over about 0.1 eV, is highest (0.41) at −1.25 eV. Within 1.5 eV of the Fermi level it is lowest (0.16) at +0.95 eV.", "The remaining notes are on the crystal's structure and ground state.", "Learned potentials relaxed some other structures of this formula and put them higher, and DFT didn't calculate them, so one may still be lower."]}, "run_times": {"this_property": ["Our DFT code, r²SCAN single point with density of states (8 atoms, 500 k-points, 2,916-point k-mesh for the density of states): 44 s on 4 vCPUs (Intel Xeon)."]}}